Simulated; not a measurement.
{"film": "amorphous InGaZnO₄ of low density (5.24 g/cm³)", "defect": "one added F", "series": "Added F atoms in amorphous InGaZnO₄ of low density (5.24 g/cm³), from site to site", "method": "Plane-wave PAW DFT in our DFT code, at the one k-point (¼, ¼, ¼) and at the film's own fixed lattice. r²SCAN found the structures, with the middle of a smooth cutoff at 330 eV in the searches and then at 540 eV. HSE06, DD-PBE0 and HISS are single points at those structures, at 510 eV. DD-PBE0 has 1/ε∞ = 0.307 of exact exchange, by the film's calculated ε∞, and HISS is a double range-separated hybrid. An even number of electrons was relaxed without spin, and then tested for a lower magnetic state in r²SCAN, but not in the hybrids. \"HSE06, relaxed\" is no single point, but has each structure converged again in HSE06. At each charge DFT relaxed starting structures about the site. Where a first round of those gave a form of the wanted sort, with an even number of electrons, a learned potential proposed more. The lowest form of that sort was taken, which needn't be the lowest in the cell. Where hops were searched, it then settled, step by step, into any lower minimum that it reaches with its charge kept, either over less than 0.2 eV or, if that minimum is no hop away, by a way no higher than its lowest hop. The film wasn't annealed about it. Only the ion F⁻ was searched, between the film's atoms or in the place of an O that it pushes out. The first starts lay within about 3.5 Å of the chosen O, and were followed wherever they relaxed to. A hop moves the defect by over 1.5 Å, or changes which anions are bonded to each other. It keeps its charge all the way, and in r²SCAN has a barrier back of at least 0.15 eV. Ways on which the charge leaves for a band weren't aimed at, and don't count. A move of under 2.5 Å counts only if the ion both loses a metal and gains one. Changing places with an O was hardly searched. A hop may only cross the void that it's in, and leaving that can take several times as much, so the lowest doesn't show how mobile it is. A hop's barrier is r²SCAN's highest saddle over the start, with no zero-point energy or correction for images. Where it has several, those within 0.1 eV of that one were tested too, and some lower ones, as where its prefactor is large. Its rate adds the waiting time over any of them that lengthens the wait by a quarter or more in some method. An untested one may still be the slowest. A rate is along that one way, and counts no time in any minimum but the start. A hop's end may fall further. A single hop may be undone, so these aren't the activation energies of diffusion. Climbing-image nudged elastic bands (NEBs) ran towards the likeliest neighbouring minima. A saddle was sought at each hump, and any that converged was relaxed down both sides, until saddles, or NEBs with no hump, joined the two ends, or a few rounds had run. The lowest hops found are given, with each sort of end in turn. Rates are from harmonic transition-state theory with quantum modes and no thermal expansion, times Skodje and Truhlar's tunnelling factor for a parabolic barrier. A prefactor is one saddle's rate divided by exp(−barrier/kT), so it includes the zero-point energy, which the barrier leaves out. Every method's rate has r²SCAN's prefactor, in which any other mode within 15 cm⁻¹ of zero counts as 15. The modes are the whole cell's, at the lower cutoff. Structures and charges are r²SCAN's. A way that was still unjoined after a few rounds of NEBs was dropped, unless those put it under every joined hop, in which case more were run. In, Ga and Zn count as bonded to O, F or N within 2.65, 2.35 and 2.5 Å, and to Cl within 0.35 more. Two anions are bonded within 2.1 Å, or 2.3 with Cl. A metal's count of O leaves out an added O₂. Its bond to O is broken or made if it passes that length by 0.15 Å on both sides.", "film's_making": "The film is modelled by 8 cubic, periodic and stoichiometric cells of 168 atoms, with no surface and no hydrogen of their own. A learned potential cooled each from a melt, at 10 K/ps from 1,900 to 700 K, in a swollen box that it then released, which left it less dense, with wider voids. r²SCAN relaxed the cells to zero pressure, though a cube keeps a shear stress of about 1 GPa, and aged them: it put a vacancy (neutral, and +2) or a proton at each O, or a hydride beside each metal atom, relaxed, undid that and relaxed again, and kept any form that was over 0.04 eV lower with no O–O or metal–metal bond. A wider search can still find lower ones. A sputtered or ALD film isn't made so, and its structure may differ.", "known_errors": "At 14 sites of seven such defects in two compositions, r²SCAN's search was repeated with about twice the starts and paths. Two, of F and Cl in an O's place, found lower starts and hadn't ended. Of the others' 14 lowest barriers, eight stayed within 0.05 eV, and six fell, by 3 to 23%, so a lower hop is often missed. Converged again in cells four times as large, in r²SCAN at the lower cutoff, 13 barriers moved by 0.06 eV (root mean square; 4% of their mean), and one of them by about 20%. Another, which moves 26 atoms, didn't converge there. At the same structures, 94 r²SCAN barriers, none of them O₂'s, differed in VASP by 0.05 eV (root mean square; 4% of their mean), and the oxide ion's by 9%. Against the RPA at the same structures, 131 barriers of F, Cl, N₂ and the oxide ion differed by 8% in r²SCAN, 4% in HSE06, 5% in DD-PBE0 and 14% in HISS (root mean squares, over their mean of 1.3 eV). These defects' prefactors weren't tested, and nor was the harmonic approximation.", "lab_check": "We know of no measured barrier or rate that is surely this defect's, so these values are unchecked.", "cell": {"atoms": "In24 Ga24 Zn24 O96", "side_Å": 13.11, "film's_density_g/cm³": 5.24}, "site": "cell 2, site 87, an O that was chosen at random, apart from its cell's others", "charges": [{"charge": "−1", "start": {"it_is": "a fluoride ion", "its_anions": [{"atom": "F", "its_metals_(and_how_many_O_each_has)": "Ga at 2.18 Å (4 O), In at 2.20 Å (5 O), In at 2.33 Å (5 O)", "Bader_charge_e": -0.82}]}, "search": "21 relaxations at neighbouring places, 29 NEBs and 30 saddles, some of which may be the same", "hops": [{"hop": "F moves to another place", "its_move_Å": 4.52, "its_metals": {"kept": "none", "lost": "In2Ga", "gained": "InZn"}, "saddles_on_the_way": 2, "film's_change": {"furthest_move": "F by 4.52 Å", "move_over_0.5_Å": "1 F and 2 O", "bonds_broken": "1 Zn–O", "bonds_made": "1 In–O and 2 Zn–O"}, "saddle": {"its_unstable_mode_moves_most": "F", "its_anions": [{"atom": "F", "its_metals_(and_how_many_O_each_has)": "Ga at 1.90 Å (4 O), Zn at 2.09 Å (4 O)", "Bader_charge_e": -0.81}], "atoms_within_3.5_Å_of_the_moving_F_xyz": "F 0.00 0.00 0.00; Ga -0.68 -1.09 -1.40; Zn 1.67 0.19 1.24; O 1.15 -0.71 -2.09; O 0.33 1.31 2.10; O -2.19 -1.26 -0.26; Ga 1.74 0.99 -1.74; O 2.66 1.32 -0.17; O 0.28 1.83 -2.40; O 2.70 -1.36 0.69; Zn -3.12 0.44 -0.02; Zn -1.58 1.12 2.50; In 2.10 -2.24 -1.17; In -1.77 -2.48 1.39; O -0.21 -2.89 -1.83; O -1.43 -0.71 -3.06", "imaginary_wavenumber_cm⁻¹": 67}, "end": {"it_is": "a fluoride ion", "its_anions": [{"atom": "F", "its_metals_(and_how_many_O_each_has)": "Zn at 1.97 Å (3 O), In at 2.16 Å (5 O)", "Bader_charge_e": -0.8}]}, "end_over_the_start_eV": {"r²SCAN": -0.12, "HSE06": -0.04, "DD-PBE0": 0.01, "HISS": 0.11, "HSE06, relaxed": -0.03}, "barrier_eV": {"r²SCAN": 0.62, "HSE06": 0.58, "DD-PBE0": 0.62, "HISS": 0.68, "HSE06, relaxed": 0.59}, "barrier's_range_across_methods": {"eV": 0.1, "percent_of_their_mean": 16}, "zero-point_change_eV": 0.0, "other_saddles_that_slow_it": [{"over_r²SCAN's_highest_eV": {"r²SCAN": 0.0, "HSE06": 0.01, "DD-PBE0": 0.0, "HISS": -0.05}, "imaginary_wavenumber_cm⁻¹": 53, "zero-point_change_eV": 0.0, "prefactor_THz": {"100 °C": 1.5, "250 °C": 1.6, "400 °C": 1.6}}], "rates": {"100 °C": {"prefactor_THz": 1.5, "log10_of_the_rate_per_second": {"r²SCAN": 3.5, "HSE06": 3.9, "DD-PBE0": 3.6, "HISS": 2.9, "HSE06, relaxed": 3.9}, "range_in_decades": 1.0}, "250 °C": {"prefactor_THz": 1.5, "log10_of_the_rate_per_second": {"r²SCAN": 5.9, "HSE06": 6.2, "DD-PBE0": 6.0, "HISS": 5.5, "HSE06, relaxed": 6.2}, "range_in_decades": 0.7}, "400 °C": {"prefactor_THz": 1.5, "log10_of_the_rate_per_second": {"r²SCAN": 7.3, "HSE06": 7.5, "DD-PBE0": 7.3, "HISS": 6.9, "HSE06, relaxed": 7.4}, "range_in_decades": 0.5}}, "notes": ["Its rates count the other saddle given too, while the barrier and the prefactor beside them are those of r²SCAN's highest alone. A height over it is from single points at both saddles, as the search left them, with spin tested only at a narrow gap. Relaxed HSE06 takes HSE06's."]}, {"hop": "F moves to another place", "its_move_Å": 4.63, "its_metals": {"kept": "none", "lost": "In2Ga", "gained": "GaZn2"}, "saddles_on_the_way": 2, "film's_change": {"furthest_move": "F by 4.63 Å", "move_over_0.5_Å": "1 F and 1 O", "bonds_broken": "1 Zn–O", "bonds_made": "1 Zn–O"}, "saddle": {"its_unstable_mode_moves_most": "F", "its_anions": [{"atom": "F", "its_metals_(and_how_many_O_each_has)": "Ga at 2.07 Å (4 O), Ga at 2.34 Å (4 O), Zn at 2.38 Å (4 O)", "Bader_charge_e": -0.82}], "atoms_within_3.5_Å_of_the_moving_F_xyz": "F 0.00 0.00 0.00; Ga 1.70 0.08 -1.16; Ga -0.54 -2.07 -0.94; Zn -0.73 1.95 -1.15; O 1.25 -1.71 -1.26; O 0.51 0.96 -2.27; O 0.41 0.16 2.54; Zn 1.82 -0.83 1.73; O -1.79 -2.08 0.39; O 2.78 0.34 0.36; Zn 0.70 2.01 1.91; O -2.52 1.15 -0.76; O -0.71 2.70 0.75; Zn -2.95 -0.49 0.44; Zn -1.50 0.04 2.98; O -1.26 -1.70 -2.60; Ga -0.53 -0.19 -3.31", "imaginary_wavenumber_cm⁻¹": 96}, "end": {"it_is": "a fluoride ion", "its_anions": [{"atom": "F", "its_metals_(and_how_many_O_each_has)": "Ga at 1.91 Å (4 O), Zn at 2.02 Å (4 O), Zn at 2.08 Å (4 O)", "Bader_charge_e": -0.79}]}, "end_over_the_start_eV": {"r²SCAN": 0.16, "HSE06": 0.22, "DD-PBE0": 0.27, "HISS": 0.39, "HSE06, relaxed": 0.23}, "barrier_eV": {"r²SCAN": 0.63, "HSE06": 0.61, "DD-PBE0": 0.62, "HISS": 0.63, "HSE06, relaxed": 0.62}, "barrier's_range_across_methods": {"eV": 0.02, "percent_of_their_mean": 3}, "zero-point_change_eV": 0.01, "other_saddles_that_slow_it": [{"over_r²SCAN's_highest_eV": {"r²SCAN": -0.01, "HSE06": -0.03, "DD-PBE0": -0.01, "HISS": 0.05}, "imaginary_wavenumber_cm⁻¹": 67, "zero-point_change_eV": 0.0, "prefactor_THz": {"100 °C": 1.5, "250 °C": 1.5, "400 °C": 1.5}}], "rates": {"100 °C": {"prefactor_THz": 1.8, "log10_of_the_rate_per_second": {"r²SCAN": 3.4, "HSE06": 3.8, "DD-PBE0": 3.6, "HISS": 3.0, "HSE06, relaxed": 3.7}, "range_in_decades": 0.8}, "250 °C": {"prefactor_THz": 1.9, "log10_of_the_rate_per_second": {"r²SCAN": 5.9, "HSE06": 6.2, "DD-PBE0": 6.0, "HISS": 5.6, "HSE06, relaxed": 6.1}, "range_in_decades": 0.6}, "400 °C": {"prefactor_THz": 2.0, "log10_of_the_rate_per_second": {"r²SCAN": 7.2, "HSE06": 7.5, "DD-PBE0": 7.3, "HISS": 7.0, "HSE06, relaxed": 7.4}, "range_in_decades": 0.5}}, "notes": ["Its rates count the other saddle given too, while the barrier and the prefactor beside them are those of r²SCAN's highest alone. A height over it is from single points at both saddles, as the search left them, with spin tested only at a narrow gap. Relaxed HSE06 takes HSE06's."]}], "barriers_of_the_other_hops_that_were_found,_in_r²SCAN_at_the_lower_cutoff_eV": [0.78, 1.35, 1.43, 2.51], "notes": ["r²SCAN's search also met a minimum 0.82 eV under the start, with the defect 5.5 Å away and 1 of the atoms moved by over 0.5 Å."]}], "note_on_the_runs": "A run of rough relaxations has up to four, with the time of all and the steps of the longest.", "run_times": ["rough r²SCAN relaxations of a search, in our DFT code, 6 runs (169 atoms): 173 to 1,392 s each on 4 vCPUs (AMD EPYC, Intel Xeon).", "rough r²SCAN bands, with their saddles and descents, in our DFT code, 29 runs (169 atoms): 381 to 5,078 s each on 4 vCPUs (AMD EPYC, AMD EPYC 9755, Intel Xeon).", "r²SCAN saddle search and single point, in our DFT code, 2 runs (169 atoms): 283 to 326 s each on 8 vCPUs (AMD EPYC 9755).", "single points in HSE06, DD-PBE0, HISS, with the search for lower states, in our DFT code, 4 runs (169 atoms): 53 to 89 s each on one H100.", "HSE06 saddle search and single point, in our DFT code, 2 runs (169 atoms): 31 to 34 s each on one H100.", "r²SCAN relaxation and single point, in our DFT code, 2 runs (169 atoms): 208 to 260 s each on 8 vCPUs (AMD EPYC, AMD EPYC 9755).", "HSE06 relaxation and single point, in our DFT code, 2 runs (169 atoms): 24 to 30 s each on one H100.", "the whole cell's rough r²SCAN force constants, by finite differences, in our DFT code, 4 runs (169 atoms): 213 to 256 s each on one H100.", "single points in r²SCAN, HSE06, DD-PBE0, HISS, with the search for lower states, in our DFT code, 3 runs (169 atoms): 47 to 55 s each on one H100."]}